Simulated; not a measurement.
{"material": "Fm-3m CaS(100) on F-43m GaN(100)", "family": "junctions of semiconductors and insulators", "design": {"substrate": "GaN F-43m", "film": "CaS", "fit": 1}, "method": "One abrupt interface between two stoichiometric slabs in vacuum, at 0 K, with the film strained to the substrate. Indices are on the axes of each space group's standard setting. Each crystal was relaxed beforehand in r²SCAN+rVV10 in VASP. The learned potential PET-MAD ranked its faces and endings, and with D3 chose the arrangement, and but for magnetic metals and some other magnets set the film's thinning and inner displacements and each slab's far face, which DFT holds as they are. r²SCAN+rVV10 in our DFT code (PAW, 480 eV, dipole correction) relaxed up to 6 Å on each side of the interface, and the same atoms of each slab alone, for up to three pairs of endings. The values are those of the pair with the highest work of separation less the cost of its two cuts, which is the potential's less what the bare slabs gain in DFT. Band edges are those of the unstrained bulk crystals in HSE06, plus any spin–orbit shift from r²SCAN in VASP, lined up by the atoms' potentials in each slab's middle, and followed to the interface along any field there.", "check_against_measurements": {"summary": "The valence offsets were compared with published measurements on 103 pairs, whatever face was measured, and the conduction offsets on 40, many of them derived from measured gaps. They were 0.91 and 0.93 eV off (root mean square). Half of the valence offsets were within 0.38 eV, but 19 missed by over 1 eV, and the worst by 3.9 eV. Sorted afterwards, those with a face that is said to be made neutral by a partly filled plane, or with a warning of a field, did no better than predicting no change, and those with a gap of over 6 eV were about 1.2 eV off. The work and the dipole are unchecked. About a fifth of the library was added after this comparison: most of its magnets, ordered alloys and semimetals, every crystal of over 24 atoms, and those with Pr, Nd or a noble gas.", "properties": {"valence offset": {"bar": "missed, with a mean error in a change of 0.92 eV, against a bar of 0.35 and 1.76 for predicting no change", "least_change_taken_as_resolved": "0.95 eV"}, "conduction offset": {"bar": "missed, with a mean error in a change of 0.70 eV, against a bar of 0.35 and 1.42 for predicting no change", "least_change_taken_as_resolved": "0.95 eV"}}}, "known_limit": "Our DFT code often warns that a k-mesh, which is shifted off Γ, lacks the crystal's symmetry. For 107 bulk crystals with that warning, the HSE06 gaps were within 0.1 eV of VASP's. Its effect on the slabs is untested.", "warnings": ["Nothing tests how far the two crystals would react in time, or whether this interface could be grown. Other faces, endings or oxygen contents can give very different values."], "caution": "Some of these results are doubtful; see the notes after them.", "substrate": {"formula": "GaN", "space_group": "F-43m", "lattice_lengths_A": [4.497, 4.497, 4.497], "face": "(100)", "cells_in_the_ending": 2, "outer_planes_before_relaxing": "Ga, N₂ at 1.1 Å, Ga₂ at 2.2 Å", "on_the_relaxed_bare_face": "each element's outermost atom lies at a depth of 0.0 Å for Ga and 0.6 Å for N", "hse06_gap_eV": 3.0, "r2scan_rvv10_gap_without_spin_orbit_coupling_eV": 2.14, "spin_orbit_coupling_included": true, "bare_ionisation_energy_eV": 5.44, "bare_electron_affinity_eV": 2.44}, "film": {"formula": "CaS", "space_group": "Fm-3m", "lattice_lengths_A": [5.684, 5.684, 5.684], "face": "(100)", "cells_in_the_ending": 1, "outer_planes_before_relaxing": "CaS, CaS at 2.8 Å", "on_the_relaxed_bare_face": "each element's outermost atom lies at a depth of 0.0 Å for S and 0.1 Å for Ca", "note": "The lattice lengths are the unstrained crystal's, and the bare levels the strained film's.", "hse06_gap_eV": 3.4, "r2scan_rvv10_gap_without_spin_orbit_coupling_eV": 2.75, "spin_orbit_coupling_included": false, "bare_ionisation_energy_eV": 5.46, "bare_electron_affinity_eV": 2.06}, "fit": "5 cells of CaS(100) on 8 of GaN(100), with [031] along [001], in 80.9 Å² and 214 atoms; the film is strained by +0.1% and +0.1% in the plane and +0.2% along its normal", "values": {"valence_offset_eV": -0.36, "conduction_offset_eV": 0.03, "work_of_separation_J_per_m2": 1.1, "shortest_distance_across_A": 2.26, "interface_dipole_eV": -0.34, "alignment": "between types I and II, as the two conduction edges are nearly level"}, "standard_errors": {}, "definitions": {"valence_offset_eV": "The film's valence edge less the substrate's.", "conduction_offset_eV": "The film's conduction edge less the substrate's.", "work_of_separation_J_per_m2": "The energy to part the interface into two relaxed slabs, with the film still strained.", "shortest_distance_across_A": "The shortest distance between an atom of the substrate and one of the film.", "interface_dipole_eV": "How far joining raises the film's levels against the substrate's, from where a common vacuum level puts them."}, "search": ["the learned potential PET-MAD, with D3's dispersion, relaxed 32 placings of 2 pairs of endings, and has a work of separation of 1.12 J/m² for this one", "GaN(100) is made neutral by a partly filled outer plane, and ends, before relaxing and in 2 cells of its face, in Ga, N₂ at 1.1 Å, Ga₂ at 2.2 Å", "CaS ends, before relaxing and in one cell of its face, in CaS, CaS at 2.8 Å"], "other_endings": ["in the same DFT with GaN ending in N, Ga₂ at 1.1 Å, N₂ at 2.2 Å, which ranks 0.19 J/m² behind: valence offset +1.17 eV, conduction offset +1.56 eV, dipole −2.60 eV and work of separation 1.28 J/m², with a bare ionisation energy of 9.23 eV for GaN and S–N nearest across (its joined cell's furthest atom, of S, moved 2.35 Å; less sure, for states deep in a bare slab's gap, a rearranged joined cell and the start of a reaction or of mixing)"], "bonding": "shortest distance across 2.26 Å (S–Ga, the film's atom first); contacts within 1.17 times their covalent radii and 0.7 Å of both atoms' shortest: S–Ga 4.9 per nm² at 2.26–2.36 Å, Ca–N 6.2 per nm² at 2.26–2.87 Å, Ca–Ga 3.7 per nm² at 2.90–2.99 Å", "structure": {"cell_A": [[6.359, 6.359, 0.0], [-6.359, 6.359, 0.0], [0.0, 0.0, 51.84]], "symbols": "Ga N N Ga Ga N N Ga Ga N N Ga Ga N N Ga Ga N N Ga Ga N N Ga Ga N N Ga Ga N N Ga Ga N N Ga Ga N N Ga Ga N N Ga Ga N N Ga Ga N N Ga Ga N N Ga Ga N N Ga Ga N N Ga Ga N N Ga Ga N N Ga Ga N N Ga Ga N N Ga Ga N N Ga Ga N N Ga Ga N N Ga Ga N N Ga Ga N N Ga Ga N N Ga Ga N N Ga Ga N N Ga Ga N N Ga Ga N N Ga Ga N N Ga Ga N N Ga Ga N N Ga Ga N N Ga Ga N N Ga Ga N N Ga Ca S Ca S Ca S Ca S Ca S Ca S Ca S Ca S Ca S Ca S Ca S Ca S Ca S Ca S Ca S Ca S Ca S Ca S Ca S Ca S Ca S Ca S Ca S Ca S Ca S Ca S Ca S Ca S Ca S Ca S Ca S Ca S Ca S Ca S Ca S", "substrate_atoms": 144, "positions_from_the_learned_potential_A": [[-1.59, 4.77, 6.63], [-0.08, 1.59, 7.19], [0.08, 4.77, 7.2], [-3.18, 3.18, 8.32], [0.0, 3.18, 8.32], [1.59, 3.18, 9.45], [-1.59, 3.18, 9.45], [1.59, 1.59, 10.57], [1.59, 4.77, 10.57], [0.0, 1.59, 11.69], [0.0, 4.77, 11.69], [3.18, 3.18, 12.82], [-0.0, 3.18, 12.82], [1.59, 3.18, 13.94], [-1.59, 3.18, 13.94], [-1.59, 4.77, 15.06], [-1.59, 1.59, 15.06], [-0.0, 1.59, 16.19], [-0.0, 4.77, 16.19], [-3.18, 3.18, 17.31], [0.0, 3.18, 17.31], [1.59, 3.18, 18.44], [-1.59, 3.18, 18.44], [1.59, 1.59, 19.56], [1.59, 4.77, 19.56], [-0.01, 1.59, 20.68], [-0.01, 4.76, 20.67], [3.18, 9.54, 21.82], [-0.05, 3.18, 21.8], [1.56, 3.18, 22.85], [-1.62, 3.18, 22.99], [-1.59, 4.81, 24.13], [4.71, 7.9, 24.07], [-0.01, 1.47, 25.15], [0.01, 4.71, 25.23], [-0.31, 3.08, 25.94], [-4.77, 7.95, 6.63], [-3.26, 4.77, 7.19], [-3.1, 7.95, 7.2], [-0.0, 0.0, 8.32], [-3.18, 6.36, 8.32], [-1.59, 6.36, 9.45], [-4.77, 6.36, 9.45], [-1.59, 4.77, 10.57], [-1.59, 7.95, 10.57], [-3.18, 4.77, 11.69], [-3.18, 7.95, 11.69], [-0.0, 6.36, 12.82], [-3.18, 6.36, 12.82], [-1.59, 6.36, 13.94], [-4.77, 6.36, 13.94], [1.59, 1.59, 15.06], [-4.77, 4.77, 15.06], [-3.18, 4.77, 16.19], [-3.18, 7.95, 16.19], [-6.36, 6.36, 17.31], [-3.18, 6.36, 17.31], [-1.59, 6.36, 18.44], [-4.77, 6.36, 18.44], [-1.59, 4.77, 19.56], [-1.59, 7.95, 19.56], [-3.18, 4.76, 20.69], [-3.18, 7.94, 20.67], [6.35, 6.36, 21.78], [-3.16, 6.36, 21.8], [-1.55, 6.35, 22.93], [-4.77, 6.36, 22.89], [1.54, 1.62, 23.97], [-4.75, 4.81, 24.04], [-3.19, 4.83, 25.29], [-3.15, 8.07, 24.93], [-3.33, 6.55, 25.87], [1.59, 7.95, 6.63], [3.1, 4.77, 7.19], [3.26, 7.95, 7.2], [-0.0, 6.36, 8.32], [3.18, 6.36, 8.32], [4.77, 6.36, 9.45], [1.59, 6.36, 9.45], [4.77, 4.77, 10.57], [-1.59, 1.59, 10.57], [3.18, 4.77, 11.69], [3.18, 7.95, 11.69], [6.36, 6.36, 12.82], [3.18, 6.36, 12.82], [4.77, 6.36, 13.94], [1.59, 6.36, 13.94], [1.59, 7.95, 15.06], [1.59, 4.77, 15.06], [3.18, 4.77, 16.19], [3.18, 7.95, 16.19], [0.0, 6.36, 17.31], [3.18, 6.36, 17.31], [4.77, 6.36, 18.44], [1.59, 6.36, 18.44], [4.77, 4.77, 19.56], [4.77, 7.95, 19.56], [3.17, 4.78, 20.67], [3.18, 7.95, 20.69], [0.02, 6.34, 21.8], [3.16, 6.35, 21.81], [4.75, 6.35, 22.91], [1.57, 6.34, 22.96], [1.56, 7.9, 24.12], [1.55, 4.69, 24.05], [3.2, 4.56, 25.06], [3.12, 7.87, 25.34], [3.2, 6.15, 25.91], [-1.59, 11.13, 6.63], [-0.08, 7.95, 7.19], [0.08, 11.13, 7.2], [3.18, 3.18, 8.32], [0.0, 9.54, 8.32], [1.59, 9.54, 9.45], [-1.59, 9.54, 9.45], [1.59, 7.95, 10.57], [-4.77, 4.77, 10.57], [-0.0, 7.95, 11.69], [0.0, 11.13, 11.69], [3.18, 9.54, 12.82], [-0.0, 9.54, 12.82], [1.59, 9.54, 13.94], [-1.59, 9.54, 13.94], [-1.59, 11.13, 15.06], [-1.59, 7.95, 15.06], [-0.0, 7.95, 16.19], [-0.0, 11.13, 16.19], [-3.18, 9.54, 17.31], [-0.0, 9.54, 17.31], [1.59, 9.54, 18.44], [-1.59, 9.54, 18.44], [1.59, 7.95, 19.56], [1.59, 11.13, 19.56], [0.01, 7.94, 20.68], [0.01, 11.13, 20.67], [3.18, 3.18, 21.78], [0.05, 9.54, 21.78], [1.61, 9.53, 22.97], [-1.55, 9.55, 22.83], [-1.53, 11.09, 23.98], [-1.49, 7.99, 23.96], [-0.02, 8.11, 25.23], [-0.01, 11.22, 25.2], [0.58, 9.66, 26.02], [-1.26, 9.07, 45.13], [0.02, 6.53, 45.21], [0.02, 6.53, 42.37], [-1.26, 9.07, 42.34], [-1.26, 9.07, 39.52], [0.01, 6.53, 39.52], [0.01, 6.53, 36.67], [-1.26, 9.07, 36.67], [-1.26, 9.07, 33.82], [0.01, 6.53, 33.82], [-0.03, 6.61, 30.99], [-1.32, 9.09, 31.03], [-2.25, 9.32, 26.59], [-0.03, 6.57, 28.28], [2.56, 7.8, 45.13], [3.83, 5.25, 45.21], [3.83, 5.25, 42.37], [2.56, 7.8, 42.34], [2.56, 7.8, 39.52], [3.83, 5.25, 39.52], [3.83, 5.25, 36.67], [2.56, 7.8, 36.67], [2.56, 7.8, 33.82], [3.83, 5.25, 33.82], [3.9, 5.27, 31.01], [2.59, 7.83, 30.96], [2.4, 7.91, 28.17], [3.78, 5.46, 28.07], [-2.53, 5.25, 45.13], [-1.26, 2.71, 45.21], [-1.26, 2.71, 42.37], [-2.53, 5.25, 42.34], [-2.53, 5.25, 39.52], [-1.26, 2.71, 39.52], [-1.26, 2.71, 36.67], [-2.53, 5.25, 36.67], [-2.53, 5.25, 33.82], [-1.26, 2.71, 33.82], [-1.2, 2.66, 31.03], [-2.55, 5.19, 30.97], [-2.39, 5.12, 28.22], [-1.11, 2.69, 28.07], [1.29, 3.98, 45.13], [-3.8, 7.8, 45.21], [-3.8, 7.8, 42.37], [1.29, 3.98, 42.34], [1.29, 3.98, 39.52], [-3.8, 7.8, 39.52], [-3.8, 7.8, 36.67], [1.29, 3.98, 36.67], [1.29, 3.98, 33.82], [-3.8, 7.8, 33.82], [-3.78, 7.75, 30.96], [1.33, 3.98, 30.98], [1.22, 4.27, 28.3], [-3.9, 7.49, 27.96], [0.02, 0.17, 45.13], [1.29, 10.34, 45.21], [1.29, 10.34, 42.37], [0.01, 0.17, 42.34], [0.01, 0.17, 39.52], [1.29, 10.34, 39.52], [1.29, 10.34, 36.67], [0.01, 0.17, 36.67], [0.01, 0.17, 33.82], [1.29, 10.34, 33.82], [1.18, 10.34, 30.99], [0.03, 0.17, 30.99], [-0.02, 0.04, 27.08], [1.24, 10.32, 28.07]], "relaxed_positions_A": [[-1.59, 4.77, 6.63], [-0.08, 1.59, 7.19], [0.08, 4.77, 7.2], [-3.18, 3.18, 8.32], [0.0, 3.18, 8.32], [1.59, 3.18, 9.45], [-1.59, 3.18, 9.45], [1.59, 1.59, 10.57], [1.59, 4.77, 10.57], [0.0, 1.59, 11.69], [0.0, 4.77, 11.69], [3.18, 3.18, 12.82], [0.0, 3.18, 12.82], [1.59, 3.18, 13.94], [-1.59, 3.18, 13.94], [-1.59, 4.77, 15.06], [-1.59, 1.59, 15.06], [0.0, 1.59, 16.19], [0.0, 4.77, 16.19], [-3.18, 3.18, 17.31], [0.0, 3.18, 17.31], [1.59, 3.18, 18.44], [-1.59, 3.18, 18.44], [1.59, 1.59, 19.56], [1.59, 4.77, 19.56], [-0.01, 1.6, 20.68], [-0.01, 4.76, 20.68], [3.18, 9.54, 21.82], [-0.05, 3.18, 21.8], [1.56, 3.18, 22.85], [-1.63, 3.18, 22.99], [-1.59, 4.81, 24.13], [4.71, 7.9, 24.08], [-0.0, 1.47, 25.16], [0.02, 4.71, 25.23], [-0.32, 3.08, 25.96], [-4.77, 7.95, 6.63], [-3.26, 4.77, 7.19], [-3.1, 7.95, 7.2], [-0.0, 0.0, 8.32], [-3.18, 6.36, 8.32], [-1.59, 6.36, 9.45], [-4.77, 6.36, 9.45], [-1.59, 4.77, 10.57], [-1.59, 7.95, 10.57], [-3.18, 4.77, 11.69], [-3.18, 7.95, 11.69], [0.0, 6.36, 12.82], [-3.18, 6.36, 12.82], [-1.59, 6.36, 13.94], [-4.77, 6.36, 13.94], [1.59, 1.59, 15.06], [-4.77, 4.77, 15.06], [-3.18, 4.77, 16.19], [-3.18, 7.95, 16.19], [-6.36, 6.36, 17.31], [-3.18, 6.36, 17.31], [-1.59, 6.36, 18.44], [-4.77, 6.36, 18.44], [-1.59, 4.77, 19.56], [-1.59, 7.95, 19.56], [-3.17, 4.76, 20.69], [-3.18, 7.94, 20.68], [6.35, 6.36, 21.78], [-3.16, 6.36, 21.8], [-1.55, 6.35, 22.93], [-4.77, 6.37, 22.89], [1.54, 1.63, 23.97], [-4.76, 4.82, 24.04], [-3.2, 4.84, 25.3], [-3.14, 8.08, 24.94], [-3.32, 6.56, 25.89], [1.59, 7.95, 6.63], [3.1, 4.77, 7.19], [3.26, 7.95, 7.2], [-0.0, 6.36, 8.32], [3.18, 6.36, 8.32], [4.77, 6.36, 9.45], [1.59, 6.36, 9.45], [4.77, 4.77, 10.57], [-1.59, 1.59, 10.57], [3.18, 4.77, 11.69], [3.18, 7.95, 11.69], [6.36, 6.36, 12.82], [3.18, 6.36, 12.82], [4.77, 6.36, 13.94], [1.59, 6.36, 13.94], [1.59, 7.95, 15.06], [1.59, 4.77, 15.06], [3.18, 4.77, 16.19], [3.18, 7.95, 16.19], [0.0, 6.36, 17.31], [3.18, 6.36, 17.31], [4.77, 6.36, 18.44], [1.59, 6.36, 18.44], [4.77, 4.77, 19.56], [4.77, 7.95, 19.56], [3.17, 4.78, 20.67], [3.18, 7.95, 20.69], [0.02, 6.34, 21.8], [3.16, 6.36, 21.81], [4.76, 6.35, 22.91], [1.57, 6.34, 22.96], [1.56, 7.91, 24.11], [1.55, 4.69, 24.05], [3.2, 4.57, 25.06], [3.13, 7.87, 25.33], [3.19, 6.14, 25.92], [-1.59, 11.13, 6.63], [-0.08, 7.95, 7.19], [0.08, 11.13, 7.2], [3.18, 3.18, 8.32], [0.0, 9.54, 8.32], [1.59, 9.54, 9.45], [-1.59, 9.54, 9.45], [1.59, 7.95, 10.57], [-4.77, 4.77, 10.57], [0.0, 7.95, 11.69], [0.0, 11.13, 11.69], [3.18, 9.54, 12.82], [0.0, 9.54, 12.82], [1.59, 9.54, 13.94], [-1.59, 9.54, 13.94], [-1.59, 11.13, 15.06], [-1.59, 7.95, 15.06], [0.0, 7.95, 16.19], [0.0, 11.13, 16.19], [-3.18, 9.54, 17.31], [0.0, 9.54, 17.31], [1.59, 9.54, 18.44], [-1.59, 9.54, 18.44], [1.59, 7.95, 19.56], [1.59, 11.13, 19.56], [0.01, 7.94, 20.68], [0.01, 11.13, 20.67], [3.18, 3.18, 21.78], [0.05, 9.54, 21.78], [1.62, 9.54, 22.97], [-1.55, 9.56, 22.83], [-1.53, 11.1, 23.98], [-1.49, 7.99, 23.96], [-0.02, 8.12, 25.24], [-0.01, 11.22, 25.21], [0.6, 9.67, 26.04], [-1.26, 9.06, 45.16], [0.01, 6.52, 45.24], [0.01, 6.52, 42.4], [-1.27, 9.07, 42.36], [-1.27, 9.06, 39.54], [0.01, 6.52, 39.54], [0.01, 6.52, 36.7], [-1.27, 9.06, 36.7], [-1.27, 9.06, 33.85], [0.01, 6.52, 33.85], [-0.04, 6.61, 31.02], [-1.33, 9.09, 31.06], [-2.24, 9.34, 26.58], [-0.02, 6.55, 28.29], [2.55, 7.79, 45.16], [3.82, 5.25, 45.24], [3.82, 5.25, 42.4], [2.55, 7.79, 42.36], [2.55, 7.79, 39.54], [3.82, 5.25, 39.54], [3.82, 5.25, 36.7], [2.55, 7.79, 36.7], [2.55, 7.79, 33.85], [3.82, 5.25, 33.85], [3.89, 5.26, 31.04], [2.58, 7.83, 30.98], [2.41, 7.91, 28.21], [3.77, 5.45, 28.09], [-2.54, 5.25, 45.16], [-1.26, 2.71, 45.24], [-1.26, 2.71, 42.4], [-2.54, 5.25, 42.36], [-2.54, 5.25, 39.54], [-1.27, 2.71, 39.54], [-1.27, 2.71, 36.7], [-2.54, 5.25, 36.7], [-2.54, 5.25, 33.85], [-1.27, 2.71, 33.85], [-1.21, 2.65, 31.05], [-2.56, 5.18, 30.99], [-2.4, 5.12, 28.26], [-1.12, 2.68, 28.1], [1.28, 3.98, 45.16], [-3.81, 7.79, 45.24], [-3.81, 7.79, 42.4], [1.28, 3.98, 42.36], [1.28, 3.98, 39.54], [-3.81, 7.79, 39.54], [-3.81, 7.79, 36.7], [1.28, 3.98, 36.7], [1.28, 3.98, 33.85], [-3.81, 7.79, 33.85], [-3.79, 7.75, 30.99], [1.32, 3.97, 31.01], [1.23, 4.25, 28.34], [-3.9, 7.52, 27.97], [0.01, 0.16, 45.16], [1.28, 10.34, 45.24], [1.28, 10.34, 42.4], [0.01, 0.16, 42.36], [0.01, 0.16, 39.54], [1.28, 10.34, 39.54], [1.28, 10.34, 36.7], [0.01, 0.16, 36.7], [0.01, 0.16, 33.85], [1.28, 10.34, 33.85], [1.17, 10.34, 31.02], [0.02, 0.17, 31.01], [-0.03, 0.04, 27.1], [1.24, 10.33, 28.1]], "largest_force_eV_per_A": 0.022}, "notes_on_the_results": {"warnings": ["GaN's bare levels, and so the dipole, are those of its partly filled plane, and may be far from a real surface's. So may the line-up, where the crystals hardly bond.", "The joined cell has rearranged, moving an atom of Ca in CaS by 1.9 Å, and another search could end elsewhere.", "The crystals have begun to react or mix, and the values include that. These atoms have lost at least half of their shortest bonds to their own crystal, and are bonded to the other: 1 Ca of CaS (from S to N)."]}, "run_times": ["structure search with the learned potential PET-MAD and D3 (214 atoms): 457 s on 16 vCPUs (AMD EPYC).", "r²SCAN+rVV10 potentials and edges of a bulk crystal in our DFT code, 2 runs (2 atoms): 4 to 6 s each on 16 vCPUs (AMD EPYC).", "HSE06 band edges of a bulk crystal in our DFT code, 2 runs (2 atoms): 4 to 10 s each on 16 vCPUs (AMD EPYC, Intel Xeon).", "r²SCAN+rVV10 relaxation of a slab in our DFT code, 5 runs (70 to 214 atoms): 109 to 726 s each on 16 vCPUs (Intel Xeon).", "r²SCAN+rVV10 single point of a slab in our DFT code, 2 runs (214 atoms): 295 to 600 s each on 60 vCPUs (Intel Xeon).", "r²SCAN+rVV10 single point of a slab in our DFT code, 3 runs (70 to 144 atoms): 145 to 310 s each on 16 vCPUs (Intel Xeon)."]}